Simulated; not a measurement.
{"material": "F-43m CdTe(110) on P31c Si₃N₄(10-10)", "family": "junctions of semiconductors and insulators", "design": {"substrate": "Si3N4 P31c", "film": "CdTe", "fit": 1}, "method": "One abrupt interface between two stoichiometric slabs in vacuum, at 0 K, with the film strained to the substrate. Indices are on the axes of each space group's standard setting. Each crystal was relaxed beforehand in r²SCAN+rVV10 in VASP. The learned potential PET-MAD ranked its faces and endings, and with D3 chose the arrangement, and but for magnetic metals and some other magnets set the film's thinning and inner displacements and each slab's far face, which DFT holds as they are. r²SCAN+rVV10 in our DFT code (PAW, 480 eV, dipole correction) relaxed up to 6 Å on each side of the interface, and the same atoms of each slab alone, for up to three pairs of endings. The values are those of the pair with the highest work of separation less the cost of its two cuts, which is the potential's less what the bare slabs gain in DFT. Band edges are those of the unstrained bulk crystals in HSE06, plus any spin–orbit shift from r²SCAN in VASP, lined up by the atoms' potentials in each slab's middle, and followed to the interface along any field there.", "check_against_measurements": {"summary": "The valence offsets were compared with published measurements on 103 pairs, whatever face was measured, and the conduction offsets on 40, many of them derived from measured gaps. They were 0.91 and 0.93 eV off (root mean square). Half of the valence offsets were within 0.38 eV, but 19 missed by over 1 eV, and the worst by 3.9 eV. Sorted afterwards, those with a face that is said to be made neutral by a partly filled plane, or with a warning of a field, did no better than predicting no change, and those with a gap of over 6 eV were about 1.2 eV off. The work and the dipole are unchecked. About a fifth of the library was added after this comparison: most of its magnets, ordered alloys and semimetals, every crystal of over 24 atoms, and those with Pr, Nd or a noble gas.", "properties": {"valence offset": {"bar": "missed, with a mean error in a change of 0.92 eV, against a bar of 0.35 and 1.76 for predicting no change", "least_change_taken_as_resolved": "0.95 eV"}, "conduction offset": {"bar": "missed, with a mean error in a change of 0.70 eV, against a bar of 0.35 and 1.42 for predicting no change", "least_change_taken_as_resolved": "0.95 eV"}}}, "known_limit": "Our DFT code often warns that a k-mesh, which is shifted off Γ, lacks the crystal's symmetry. For 107 bulk crystals with that warning, the HSE06 gaps were within 0.1 eV of VASP's. Its effect on the slabs is untested.", "warnings": ["Only those faces of Si₃N₄ that have small cells were tried, so it may have one of lower energy.", "Nothing tests how far the two crystals would react in time, or whether this interface could be grown. Other faces, endings or oxygen contents can give very different values."], "caution": "Some of these results are doubtful; see the notes after them.", "substrate": {"formula": "Si3N4", "space_group": "P31c", "lattice_lengths_A": [7.744, 7.744, 5.614], "face": "(10-10)", "cells_in_the_ending": 1, "outer_planes_before_relaxing": "Si, SiN at 0.7 Å, N₄ at 1.2 Å, Si at 1.7 Å (the cut goes through a plane of Si₂, and leaves it partly filled, with Si)", "on_the_relaxed_bare_face": "each element's outermost atom lies at a depth of 0.0 Å for Si and 0.1 Å for N", "hse06_gap_eV": 6.14, "r2scan_rvv10_gap_without_spin_orbit_coupling_eV": 5.31, "spin_orbit_coupling_included": false, "bare_ionisation_energy_eV": 6.66, "bare_electron_affinity_eV": 0.52}, "film": {"formula": "CdTe", "space_group": "F-43m", "lattice_lengths_A": [6.527, 6.527, 6.527], "face": "(110)", "cells_in_the_ending": 1, "outer_planes_before_relaxing": "CdTe, CdTe at 2.3 Å", "on_the_relaxed_bare_face": "each element's outermost atom lies at a depth of 0.0 Å for Te and 0.8 Å for Cd", "note": "The lattice lengths are the unstrained crystal's, and the bare levels the strained film's.", "hse06_gap_eV": 1.29, "r2scan_rvv10_gap_without_spin_orbit_coupling_eV": 1.17, "spin_orbit_coupling_included": true, "bare_ionisation_energy_eV": 5.41, "bare_electron_affinity_eV": 4.12}, "fit": "3 cells of CdTe(110) on 2 of Si₃N₄(10-10), with [1-1-2] along [1-210], in 86.9 Å² and 228 atoms; the film is strained by −0.7% and −3.1% in the plane and +2.1% along its normal", "values": {"valence_offset_eV": 1.02, "conduction_offset_eV": -3.83, "work_of_separation_J_per_m2": 1.06, "shortest_distance_across_A": 2.18, "interface_dipole_eV": -0.23, "alignment": "straddling (type I), with the lower conduction edge in CdTe and the higher valence edge in CdTe"}, "standard_errors": {}, "definitions": {"valence_offset_eV": "The film's valence edge less the substrate's.", "conduction_offset_eV": "The film's conduction edge less the substrate's.", "work_of_separation_J_per_m2": "The energy to part the interface into two relaxed slabs, with the film still strained.", "shortest_distance_across_A": "The shortest distance between an atom of the substrate and one of the film.", "interface_dipole_eV": "How far joining raises the film's levels against the substrate's, from where a common vacuum level puts them."}, "search": ["the learned potential PET-MAD, with D3's dispersion, relaxed 64 placings of 2 pairs of endings, and has a work of separation of 1.14 J/m² for this one", "Si₃N₄ ends, before relaxing and in one cell of its face, in Si, SiN at 0.7 Å, N₄ at 1.2 Å, Si at 1.7 Å (the cut goes through a plane of Si₂, and leaves it partly filled, with Si)", "CdTe ends, before relaxing and in one cell of its face, in CdTe, CdTe at 2.3 Å"], "other_endings": ["in the same DFT with Si₃N₄ ending in N₂, Si₂N at 0.5 Å, Si at 1.1 Å, Si at 1.7 Å (the cut goes through a plane of N₄, and leaves it partly filled, with N₂), which ranks 0.61 J/m² behind: valence offset +1.17 eV, conduction offset −3.68 eV, dipole −1.86 eV and work of separation 0.68 J/m², with a bare ionisation energy of 8.44 eV for Si₃N₄ and Cd–N nearest across (its joined cell's furthest atom, of Te, moved 1.52 Å; less sure, for a rearranged joined cell and a rearranged bare slab)"], "bonding": "shortest distance across 2.18 Å (Cd–N, the film's atom first); contacts within 1.17 times their covalent radii and 0.7 Å of both atoms' shortest: Cd–N 4.6 per nm² at 2.18–2.33 Å, Te–Si 3.5 per nm² at 2.54–2.67 Å", "structure": {"cell_A": [[0.0, 7.744, 0.0], [-11.227, 0.0, 0.0], [0.0, 0.0, 56.0]], "symbols": "Si Si N N N N N Si Si Si Si N N N N N N Si Si Si Si N N N N N Si Si Si Si N N N N N Si Si Si Si N N N N N N Si Si Si Si N N N N N Si Si Si Si N N N N N Si Si Si Si N N N N N N Si Si Si Si N N N N N Si Si Si Si N N N N N Si Si Si Si N N N N N N Si Si Si Si N N N N N Si Si Si Si N N N N N Si Si Si Si N N N N N N Si Si Si Si N N N N N Si Si Si Si N N N N N Si Si Si Si N N N N N N Si Si Si Si N N N N N Si Si Cd Te Cd Te Cd Te Cd Te Cd Te Cd Te Cd Te Cd Te Cd Te Cd Te Cd Te Cd Te Cd Te Cd Te Cd Te Cd Te Cd Te Cd Te Cd Te Cd Te Cd Te Cd Te Cd Te Cd Te Cd Te Cd Te Cd Te Cd Te Cd Te Cd Te", "substrate_atoms": 168, "positions_from_the_learned_potential_A": [[-0.04, 0.75, 6.75], [-2.97, 2.34, 7.37], [-4.02, 1.05, 6.89], [-1.34, 1.63, 7.22], [-3.43, 3.83, 7.03], [-5.53, 6.88, 7.24], [-2.66, 6.31, 7.6], [-3.93, 7.31, 7.85], [-1.16, 6.42, 8.36], [-1.21, 1.58, 9.04], [-2.96, 4.72, 8.34], [-1.27, 4.86, 9.04], [-2.72, 2.3, 9.19], [-4.03, 7.73, 9.52], [-1.15, 7.7, 9.53], [-5.45, 2.43, 9.53], [-4.15, 4.97, 9.65], [-0.03, 4.11, 9.97], [-4.01, 1.61, 10.05], [-4.0, 6.41, 10.6], [-1.17, 7.4, 11.21], [-5.39, 6.51, 11.63], [-2.6, 6.5, 11.6], [-0.32, 3.87, 11.7], [-4.08, 1.69, 11.77], [-1.28, 1.16, 12.08], [-0.0, 2.3, 12.35], [-0.0, 5.22, 12.73], [-2.81, 1.35, 12.9], [-2.81, 6.17, 13.28], [-4.08, 5.03, 13.55], [-1.28, 5.56, 13.86], [-3.12, 7.74, 13.93], [-5.4, 2.66, 14.03], [-2.59, 2.63, 14.06], [-3.97, 3.56, 14.47], [-1.17, 2.56, 15.05], [-1.17, 5.5, 15.59], [-2.81, 0.22, 15.62], [-1.28, 1.03, 15.86], [-2.59, 6.32, 16.15], [-3.97, 3.87, 16.17], [-1.16, 3.87, 16.17], [-5.4, 6.32, 16.19], [-4.08, 1.03, 16.47], [-0.0, 0.22, 16.72], [-3.97, 5.5, 16.75], [-3.97, 2.56, 17.29], [-1.17, 3.56, 17.87], [-5.4, 2.63, 18.28], [-2.59, 2.66, 18.3], [-0.32, 0.0, 18.4], [-4.08, 5.56, 18.48], [-1.28, 5.03, 18.78], [-0.0, 6.17, 19.06], [-0.0, 1.35, 19.44], [-2.81, 5.22, 19.6], [-2.81, 2.3, 19.99], [-4.08, 1.16, 20.26], [-1.25, 1.74, 20.57], [-3.11, 3.88, 20.66], [-5.39, 6.52, 20.73], [-2.58, 6.51, 20.72], [-3.97, 7.42, 21.17], [-1.18, 6.43, 21.73], [-1.19, 1.66, 22.32], [-2.82, 4.11, 22.37], [-1.31, 4.96, 22.66], [-2.63, 2.45, 22.86], [-4.0, 7.74, 22.83], [-1.21, 0.01, 22.79], [-5.42, 2.5, 22.85], [-4.07, 4.9, 23.26], [-0.06, 4.62, 23.87], [-4.05, 1.62, 23.41], [-4.02, 6.47, 24.05], [-1.19, 7.34, 24.47], [-5.41, 6.47, 24.98], [-2.71, 6.86, 25.11], [-0.33, 3.83, 25.35], [-4.18, 1.58, 25.14], [-1.24, 1.06, 25.39], [-0.08, 2.23, 25.03], [-2.88, 0.72, 25.93], [-5.66, 0.75, 6.75], [-8.59, 2.34, 7.37], [-9.63, 1.05, 6.89], [-6.95, 1.63, 7.22], [-9.04, 3.83, 7.03], [-11.15, 6.88, 7.24], [-8.28, 6.31, 7.6], [-9.55, 7.31, 7.85], [-6.77, 6.42, 8.36], [-6.82, 1.58, 9.04], [-8.57, 4.72, 8.34], [-6.88, 4.86, 9.04], [-8.33, 2.3, 9.19], [-9.64, 7.73, 9.52], [-6.77, 7.7, 9.53], [-11.06, 2.43, 9.53], [-9.76, 4.97, 9.65], [-5.64, 4.11, 9.97], [-9.63, 1.61, 10.05], [-9.61, 6.41, 10.6], [-6.79, 7.4, 11.21], [-11.0, 6.51, 11.63], [-8.21, 6.5, 11.6], [-5.93, 3.87, 11.7], [-9.7, 1.69, 11.77], [-6.89, 1.16, 12.08], [-5.61, 2.3, 12.35], [-5.61, 5.22, 12.73], [-8.42, 1.35, 12.9], [-8.42, 6.17, 13.28], [-9.7, 5.03, 13.55], [-6.89, 5.56, 13.86], [-8.74, 7.74, 13.93], [-11.01, 2.66, 14.03], [-8.2, 2.63, 14.06], [-9.59, 3.56, 14.47], [-6.78, 2.56, 15.05], [-6.78, 5.5, 15.59], [-8.42, 0.22, 15.62], [-6.89, 1.03, 15.86], [-8.2, 6.32, 16.15], [-9.58, 3.87, 16.17], [-6.78, 3.87, 16.17], [-11.01, 6.32, 16.19], [-9.7, 1.03, 16.47], [-5.61, 0.22, 16.72], [-9.59, 5.5, 16.75], [-9.59, 2.56, 17.29], [-6.78, 3.56, 17.87], [-11.01, 2.63, 18.28], [-8.2, 2.66, 18.3], [-5.93, 0.0, 18.4], [-9.7, 5.56, 18.48], [-6.89, 5.03, 18.78], [-5.61, 6.17, 19.06], [-5.61, 1.35, 19.44], [-8.42, 5.22, 19.6], [-8.42, 2.3, 19.99], [-9.7, 1.16, 20.26], [-6.89, 1.68, 20.55], [-8.74, 3.87, 20.64], [-11.01, 6.51, 20.73], [-8.18, 6.49, 20.74], [-9.58, 7.41, 21.14], [-6.77, 6.42, 21.77], [-6.77, 1.63, 22.28], [-8.42, 4.1, 22.34], [-6.9, 4.91, 22.62], [-8.22, 2.44, 22.8], [-9.58, 7.73, 22.79], [-6.77, 0.0, 22.86], [-11.1, 2.38, 23.18], [-9.66, 4.9, 23.23], [-5.63, 4.11, 23.57], [-9.57, 1.59, 23.38], [-9.56, 6.45, 23.96], [-6.75, 7.34, 24.58], [-11.12, 6.29, 24.68], [-8.33, 6.79, 25.06], [-6.0, 3.74, 25.19], [-9.72, 1.54, 25.12], [-6.97, 1.03, 25.53], [-5.73, 2.19, 25.78], [-8.59, 0.56, 25.93], [-10.82, 1.33, 48.42], [-2.21, 1.14, 49.25], [-10.47, 4.77, 46.77], [-9.55, 7.43, 46.61], [-10.53, 0.96, 44.32], [-2.11, 1.02, 44.32], [-3.04, 2.25, 41.96], [-9.6, 7.47, 41.96], [-10.53, 0.96, 39.61], [-2.11, 1.02, 39.61], [-10.53, 4.83, 37.25], [-9.6, 7.47, 37.25], [-10.53, 0.96, 34.89], [-2.11, 1.02, 34.89], [-10.53, 4.83, 32.54], [-9.6, 7.47, 32.54], [-10.36, 1.17, 30.16], [-1.89, 0.71, 30.56], [-0.03, 5.37, 26.93], [-9.38, 7.26, 28.08], [-7.07, 3.91, 48.42], [-9.7, 3.72, 49.25], [-6.73, 7.35, 46.77], [-5.81, 2.26, 46.61], [-6.79, 3.54, 44.32], [-9.6, 3.6, 44.32], [-10.53, 4.83, 41.96], [-5.85, 2.31, 41.96], [-6.79, 3.54, 39.61], [-9.6, 3.6, 39.61], [-6.79, 7.41, 37.25], [-5.85, 2.31, 37.25], [-6.79, 3.54, 34.89], [-9.6, 3.6, 34.89], [-6.79, 7.41, 32.54], [-5.85, 2.31, 32.54], [-7.0, 3.84, 30.33], [-9.8, 3.86, 30.0], [-4.95, 5.05, 26.63], [-5.77, 2.18, 28.32], [-3.33, 6.5, 48.42], [-5.96, 6.3, 49.25], [-2.98, 2.19, 46.77], [-2.07, 4.84, 46.61], [-3.04, 6.12, 44.32], [-5.85, 6.18, 44.32], [-6.79, 7.41, 41.96], [-2.11, 4.89, 41.96], [-3.04, 6.12, 39.61], [-5.85, 6.18, 39.61], [-3.04, 2.25, 37.25], [-2.11, 4.89, 37.25], [-3.04, 6.12, 34.89], [-5.85, 6.18, 34.89], [-3.04, 2.25, 32.54], [-2.11, 4.89, 32.54], [-3.31, 6.0, 30.26], [-6.03, 6.42, 30.03], [-3.0, 1.69, 28.27], [-2.54, 4.59, 27.99]], "relaxed_positions_A": [[-0.04, 0.75, 6.75], [-2.97, 2.34, 7.37], [-4.02, 1.05, 6.89], [-1.34, 1.63, 7.22], [-3.43, 3.83, 7.03], [-5.53, 6.88, 7.24], [-2.66, 6.31, 7.6], [-3.93, 7.31, 7.85], [-1.16, 6.42, 8.36], [-1.21, 1.58, 9.04], [-2.96, 4.72, 8.34], [-1.27, 4.86, 9.04], [-2.72, 2.3, 9.19], [-4.03, 7.73, 9.52], [-1.15, 7.7, 9.53], [-5.45, 2.43, 9.53], [-4.15, 4.97, 9.65], [-0.03, 4.11, 9.97], [-4.01, 1.61, 10.05], [-4.0, 6.41, 10.6], [-1.17, 7.4, 11.21], [-5.39, 6.51, 11.63], [-2.6, 6.5, 11.6], [-0.32, 3.87, 11.7], [-4.08, 1.69, 11.77], [-1.28, 1.16, 12.08], [-0.0, 2.3, 12.35], [-0.0, 5.22, 12.73], [-2.81, 1.35, 12.9], [-2.81, 6.17, 13.28], [-4.08, 5.03, 13.55], [-1.28, 5.56, 13.86], [-3.12, 7.74, 13.93], [-5.4, 2.66, 14.03], [-2.59, 2.63, 14.06], [-3.97, 3.56, 14.47], [-1.17, 2.56, 15.05], [-1.17, 5.5, 15.59], [-2.81, 0.22, 15.62], [-1.28, 1.03, 15.86], [-2.59, 6.32, 16.15], [-3.97, 3.87, 16.17], [-1.16, 3.87, 16.17], [-5.4, 6.32, 16.19], [-4.08, 1.03, 16.47], [-0.0, 0.22, 16.72], [-3.97, 5.5, 16.75], [-3.97, 2.56, 17.29], [-1.17, 3.56, 17.87], [-5.4, 2.63, 18.28], [-2.59, 2.66, 18.3], [-0.32, 0.0, 18.4], [-4.08, 5.56, 18.48], [-1.28, 5.03, 18.78], [-0.0, 6.17, 19.06], [-0.0, 1.35, 19.44], [-2.81, 5.22, 19.6], [-2.81, 2.3, 19.99], [-4.08, 1.16, 20.26], [-1.25, 1.73, 20.59], [-3.1, 3.88, 20.66], [-5.4, 6.5, 20.74], [-2.58, 6.5, 20.73], [-3.98, 7.4, 21.14], [-1.18, 6.43, 21.75], [-1.19, 1.65, 22.33], [-2.82, 4.11, 22.36], [-1.32, 4.96, 22.7], [-2.63, 2.46, 22.83], [-4.0, 7.73, 22.8], [-1.21, 0.01, 22.84], [-5.46, 2.51, 22.88], [-4.08, 4.89, 23.28], [-0.07, 4.58, 23.89], [-4.05, 1.63, 23.29], [-4.04, 6.46, 24.0], [-1.19, 7.33, 24.51], [-5.42, 6.48, 24.96], [-2.75, 6.85, 25.1], [-0.32, 3.82, 25.41], [-4.14, 1.57, 25.0], [-1.29, 1.04, 25.54], [-0.12, 2.21, 25.1], [-2.98, 0.68, 25.85], [-5.66, 0.75, 6.75], [-8.59, 2.34, 7.37], [-9.63, 1.05, 6.89], [-6.95, 1.63, 7.22], [-9.04, 3.83, 7.03], [-11.15, 6.88, 7.24], [-8.28, 6.31, 7.6], [-9.55, 7.31, 7.85], [-6.77, 6.42, 8.36], [-6.82, 1.58, 9.04], [-8.57, 4.72, 8.34], [-6.88, 4.86, 9.04], [-8.33, 2.3, 9.19], [-9.64, 7.73, 9.52], [-6.77, 7.7, 9.53], [-11.06, 2.43, 9.53], [-9.76, 4.97, 9.65], [-5.64, 4.11, 9.97], [-9.63, 1.61, 10.05], [-9.61, 6.41, 10.6], [-6.79, 7.4, 11.21], [-11.0, 6.51, 11.63], [-8.21, 6.5, 11.6], [-5.93, 3.87, 11.7], [-9.7, 1.69, 11.77], [-6.89, 1.16, 12.08], [-5.61, 2.3, 12.35], [-5.61, 5.22, 12.73], [-8.42, 1.35, 12.9], [-8.42, 6.17, 13.28], [-9.7, 5.03, 13.55], [-6.89, 5.56, 13.86], [-8.74, 7.74, 13.93], [-11.01, 2.66, 14.03], [-8.2, 2.63, 14.06], [-9.59, 3.56, 14.47], [-6.78, 2.56, 15.05], [-6.78, 5.5, 15.59], [-8.42, 0.22, 15.62], [-6.89, 1.03, 15.86], [-8.2, 6.32, 16.15], [-9.58, 3.87, 16.17], [-6.78, 3.87, 16.17], [-11.01, 6.32, 16.19], [-9.7, 1.03, 16.47], [-5.61, 0.22, 16.72], [-9.59, 5.5, 16.75], [-9.59, 2.56, 17.29], [-6.78, 3.56, 17.87], [-11.01, 2.63, 18.28], [-8.2, 2.66, 18.3], [-5.93, 0.0, 18.4], [-9.7, 5.56, 18.48], [-6.89, 5.03, 18.78], [-5.61, 6.17, 19.06], [-5.61, 1.35, 19.44], [-8.42, 5.22, 19.6], [-8.42, 2.3, 19.99], [-9.7, 1.16, 20.26], [-6.9, 1.68, 20.56], [-8.73, 3.87, 20.66], [-11.01, 6.51, 20.74], [-8.19, 6.49, 20.76], [-9.58, 7.41, 21.14], [-6.78, 6.41, 21.78], [-6.8, 1.64, 22.29], [-8.43, 4.1, 22.36], [-6.91, 4.92, 22.69], [-8.24, 2.45, 22.85], [-9.59, 7.74, 22.81], [-6.78, 0.01, 22.87], [-11.14, 2.38, 23.26], [-9.67, 4.89, 23.25], [-5.64, 4.11, 23.63], [-9.58, 1.59, 23.43], [-9.57, 6.46, 23.96], [-6.76, 7.35, 24.57], [-11.12, 6.28, 24.72], [-8.33, 6.81, 25.06], [-5.91, 3.72, 25.31], [-9.75, 1.5, 25.18], [-6.95, 1.05, 25.58], [-5.62, 2.12, 25.73], [-8.57, 0.55, 25.96], [-10.52, 1.04, 48.63], [-1.91, 0.85, 49.46], [-10.17, 4.48, 46.97], [-9.25, 7.13, 46.82], [-10.23, 0.67, 44.53], [-1.81, 0.73, 44.53], [-2.74, 1.96, 42.17], [-9.29, 7.18, 42.17], [-10.23, 0.67, 39.81], [-1.81, 0.73, 39.81], [-10.23, 4.54, 37.46], [-9.29, 7.18, 37.46], [-10.23, 0.67, 35.1], [-1.81, 0.73, 35.1], [-10.23, 4.54, 32.74], [-9.29, 7.18, 32.74], [-9.93, 0.84, 30.39], [-1.54, 0.62, 30.63], [0.21, 5.39, 26.87], [-9.12, 7.1, 28.14], [-6.77, 3.62, 48.63], [-9.4, 3.43, 49.46], [-6.42, 7.06, 46.97], [-5.51, 1.97, 46.82], [-6.49, 3.25, 44.53], [-9.29, 3.31, 44.53], [-10.23, 4.54, 42.17], [-5.55, 2.02, 42.17], [-6.49, 3.25, 39.81], [-9.29, 3.31, 39.81], [-6.49, 7.12, 37.46], [-5.55, 2.02, 37.46], [-6.49, 3.25, 35.1], [-9.29, 3.31, 35.1], [-6.49, 7.12, 32.74], [-5.55, 2.02, 32.74], [-6.88, 3.64, 30.93], [-9.52, 3.56, 30.15], [-4.95, 5.16, 26.64], [-4.51, 1.07, 27.92], [-3.03, 6.2, 48.63], [-5.66, 6.01, 49.46], [-2.68, 1.9, 46.97], [-1.76, 4.55, 46.82], [-2.74, 5.83, 44.53], [-5.55, 5.89, 44.53], [-6.49, 7.12, 42.17], [-1.81, 4.6, 42.17], [-2.74, 5.83, 39.81], [-5.55, 5.89, 39.81], [-2.74, 1.96, 37.46], [-1.81, 4.6, 37.46], [-2.74, 5.83, 35.1], [-5.55, 5.89, 35.1], [-2.74, 1.96, 32.74], [-1.81, 4.6, 32.74], [-3.06, 5.94, 30.63], [-5.79, 6.04, 30.22], [-2.38, 2.58, 28.95], [-2.46, 5.1, 28.0]], "largest_force_eV_per_A": 0.039}, "notes_on_the_results": {"warnings": ["Alone, the slab of Si₃N₄ has states deep in its gap, as a face that isn't fully reconstructed does. Its bare levels, the dipole and the work may therefore be far from a real surface's, and so may the line-up where the crystals hardly bond.", "The joined cell has rearranged, moving an atom of Cd in CdTe by 2.9 Å, and another search could end elsewhere.", "The crystals have begun to react or mix, and the values include that. These atoms have lost at least half of their shortest bonds to their own crystal, and are bonded to the other: 1 Cd of CdTe (from Te to N) and 1 Te of CdTe (from Cd to Si)."]}, "run_times": ["structure search with the learned potential PET-MAD and D3 (228 atoms): 1,140 s on 16 vCPUs (AMD EPYC).", "r²SCAN+rVV10 potentials and edges of a bulk crystal in our DFT code, 2 runs (2 to 28 atoms): 4 to 8 s each on 16 vCPUs (AMD EPYC).", "HSE06 band edges of a bulk crystal in our DFT code, 2 runs (2 to 28 atoms): 9 to 12 s each on 16 vCPUs (AMD EPYC).", "r²SCAN+rVV10 relaxation of a slab in our DFT code, 6 runs (60 to 228 atoms): 49 to 3,583 s each on 16 vCPUs (AMD EPYC).", "r²SCAN+rVV10 single point of a slab in our DFT code, 5 runs (60 to 228 atoms): 72 to 341 s each on 16 vCPUs (AMD EPYC, Intel Xeon)."]}